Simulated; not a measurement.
{"reaction": "Al(CH3)3 + Si(OH)(OSiH3)3 → Al(CH3)2(OH) + Si(CH3)(OSiH3)3", "site": "Si(OH)(OSiH3)3 stands for a lone silanol. The surface is silica.", "what": "Exchange. It breaks Al–C and Si–O, and makes Al–O and Si–C.", "about": "In area-selective deposition, unwanted growth often starts at a few sites or flaws of the surface that should stay bare. This is one first reaction at such a site, of a precursor, a fragment of one, an inhibitor, a co-reactant or a by-product. The second reactant is a small molecule that stands for one site of a surface, and its other groups only cap the bonds that would go on into the solid. It's free in the gas, so it lacks the solid's stiffness, crowding and neighbouring sites, and a cap that bends round and binds can set a value or a trend. Each molecule is taken as a monomer, though some dimerise, as many of Al's do. The entropies and rates are those of two free molecules, so they don't give a chance of sticking to a surface. The reaction was listed by rule, so the same pair may react faster in another way, and its molecules may never have been made. A complex may be held by a cap, and needn't be the lowest. Formulas show which atoms were joined at the start, and no multiple bonds.", "method": {"program": "PySCF 2.15.1, in Gaussian basis sets with density fitting. Elements beyond Kr have scalar-relativistic core potentials, and lighter ones no relativity.", "search": "The learned potential OrbMol-v2 searched each molecule's shapes, conformers and spins. It sought the path from random guesses with the bonds half made, and by drawing the free molecules together, and followed each saddle down on both sides. Isomers of one complex are taken to interconvert freely.", "structures": "The lowest few forms of each molecule and the lowest path's saddles were relaxed in ωB97X-D3(BJ), in def2-TZVP with def2-SVP on C and H. So were that path's intermediates, and the reactants' complex and the deepest one where the potential binds them by over 34 kJ/mol, in one whole spin. That functional also gave the harmonic vibrations (by finite differences), the dipoles, the Mayer bond orders and the Hirshfeld charges, whose free atoms are spherical, spin-restricted Hartree–Fock ones.", "energies": "Single points on those structures in def2-TZVPD, with no counterpoise correction. ωB97M-V is the main method, and each molecule has the spin that is lowest in it. Open shells are unrestricted, and so is a singlet saddle, pair's complex or molecule with a partly filled d shell, where ωB97X-D3(BJ) finds that lower. Those states were tested for stability only in that functional, from which the others start. The d⁰ molecules of Cr, Ru and Os were tested too, unless a doubt says otherwise, but are taken as open shells only where all four functionals prefer that by 8 kJ/mol or more, since exact exchange favours it. Other singlet molecules are restricted and untested. r²SCAN has no exact exchange, and usually puts barriers too low. Spin–orbit coupling is left out, but for the levels of free O, OH and halogen atoms, which are from separate first-order PBE0 runs in our DFT code.", "CCSD(T)": "On restricted Hartree–Fock orbitals with a frozen core, in def2-TZVPP, plus MP2's change on going to def2-QZVPP. It isn't extrapolated to a complete basis. Transition metals' outer s and p shells, and the d shells of Ga to Br and In to I, are correlated in these valence bases with no counterpoise correction, which overbinds their saddles and complexes (by up to 26 kJ/mol, or 39%, in a few tests in MP2).", "thermal_terms": "Ideal gases at 1 bar, of rigid rotors with unscaled harmonic vibrations, each in one conformer. The entropy of modes under about 100 cm⁻¹ is damped by Grimme's formula. All the methods share these terms.", "rates": "Transition-state theory from the free reactants over each saddle, with Eckart's tunnelling. That is in series with their meeting, as hard spheres 5 Å across, and with the products' parting, by detailed balance with such a meeting (or for a single product, with its falling apart at kT/h). They're forward rates, in the limit of high pressure, with any complex in a steady state. An error of 10 kJ/mol changes one eightfold at 300 °C. The shared entropies' error can be tenfold too, and isn't in the spread."}, "known_errors": ["Against measurements on small molecules, ωB97M-V missed three of our five marks. Its reaction enthalpies are off by 7 kJ/mol on average (8%) in 27 cases with no transition metal, which passed, and by 20 (24%) in 14 with one, which missed. Its 16 rates of abstraction are off threefold on average, which passed. Its 12 other rates are off twentyfold, and their changes between like cases by 106%, which missed. The worst are its only two of transition metals: Ti(NMe2)4 with NH3 is ten million times too slow, for no known reason, and Fe(CO)4 with H2, which changes spin, 20,000 times too fast. Its 20 activation energies are off by 7 kJ/mol (42%), which missed. In that order CCSD(T), which lacks that Ti case, is off by 6%, 16%, elevenfold, eightfold and 21%. Four more cases have no calculated rate. Nearly all the rates are of silanes and germanes, and none is of Mo, W, Ru, Rh or Ir, nor of an exchange between centres, a silylation, an addition to an oxo or a transfer of O.", "In 47 random cases with a rate, most of them small, a separate search from other random starts gave one over ten times higher in 1 (2%), by 300,000 times, and over ten times lower in 2.", "DFT refines only the potential's lowest saddle for a stage, unless that fails. ", "No site's model was checked against a measurement on a surface. So a small difference between two sites may be chance."], "molecules": {"Al(CH3)3": {"spin": "singlet", "reacting_bonds": ["Al–C 1.96 Å, order 1.05"], "dipole_D": 0.01, "symmetry_number": 6}, "Si(OH)(OSiH3)3": {"spin": "singlet", "reacting_bonds": ["Si–O 1.63 Å, order 1.34"], "charges_e": ["Si +0.61"], "dipole_D": 0.85, "symmetry_number": 1}, "Al(CH3)2(OH)": {"spin": "singlet", "reacting_bonds": ["Al–O 1.71 Å, order 1.19"], "charges_e": ["Al +0.62"], "dipole_D": 1.36, "symmetry_number": 1}, "Si(CH3)(OSiH3)3": {"spin": "singlet", "reacting_bonds": ["Si–C 1.84 Å, order 1.22"], "charges_e": ["Si +0.57"], "dipole_D": 0.15, "symmetry_number": 3}}, "reaction_enthalpy_at_298_K_kJ_mol": {"ωB97M-V": -41.3, "PW6B95-D3(BJ)": -43.3, "PBE0-D3(BJ)": -41.4, "r²SCAN-D4": -40.6, "CCSD(T)": -38.9, "range": "4.4 kJ/mol, 11% of their mean size", "signs": "agree"}, "of_which_zero_point_kJ_mol": 4.8, "reaction_entropy_at_298_K_J_mol_K": -17.7, "ωB97M-V_reaction_free_energy_at_1_bar_kJ_mol": {"100 °C": -35.4, "200 °C": -34.7, "300 °C": -34.1, "400 °C": -33.7}, "paths": [{"whole_spin": "singlet", "tries": 272, "path": "The lowest found. A lower one may exist.", "stages": [{"saddle_between": "the reactants' complex and the products' complex, by descents on the potential, whose saddle is like this one", "imaginary_mode_cm-1": "80i", "enthalpy_over_the_free_reactants_at_298_K_kJ_mol": {"ωB97M-V": 13.1, "PW6B95-D3(BJ)": 8.3, "PBE0-D3(BJ)": 10.5, "r²SCAN-D4": 10.7, "range": "4.8 kJ/mol, 45% of their mean size", "signs": "agree"}, "of_which_zero_point_kJ_mol": 11.8, "entropy_at_298_K_J_mol_K": -224.6, "parting": ["Al–C 2.42 Å, order 0.26", "Si–O 1.89 Å, order 0.69"], "forming": ["Al–O 1.78 Å, order 0.76", "Si–C 1.95 Å, order 0.99"], "charge_on_the_first_reactants_atoms_e": 0.22, "structure_Å": "Al 0.00 0.00 0.00; C -0.05 -0.65 -1.83; H 0.96 -0.93 -2.18; H -0.68 -1.56 -1.93; H -0.45 0.11 -2.52; C -2.03 1.21 0.55; H -2.00 0.85 1.59; H -3.07 1.47 0.32; H -1.93 0.33 -0.14; C 0.26 -1.07 1.60; H 1.25 -1.57 1.59; H -0.49 -1.88 1.67; H 0.20 -0.47 2.52; O 0.46 1.72 0.15; H 1.28 2.21 0.09; Si -1.04 2.86 0.20; O 0.17 4.02 0.46; Si -0.03 5.52 1.11; H -0.31 5.46 2.56; H 1.27 6.22 0.92; H -1.08 6.31 0.42; O -1.39 3.03 -1.40; Si -0.55 3.87 -2.54; H -1.19 3.60 -3.85; H 0.86 3.41 -2.59; H -0.58 5.33 -2.27; O -2.13 3.74 1.14; Si -3.64 3.81 1.73; H -4.64 3.42 0.70; H -3.92 5.20 2.18; H -3.79 2.89 2.89"}], "lowest_complexes_found": [{"what": "the products' complex", "enthalpy_over_the_free_reactants_at_298_K_kJ_mol": {"ωB97M-V": -123.1, "PW6B95-D3(BJ)": -130.6, "PBE0-D3(BJ)": -125.4, "r²SCAN-D4": -122.1, "range": "8.5 kJ/mol, 7% of their mean size", "signs": "agree"}, "entropy_at_298_K_J_mol_K": -233.8, "parting": ["Al–C 3.48 Å, order 0.03", "Si–O 4.03 Å, order 0.00"], "forming": ["Al–O 1.82 Å, order 0.74", "Si–C 1.84 Å, order 1.23"], "other_bonds_between_the_two": ["Al–O 1.89 Å, order 0.56"], "charge_on_the_first_reactants_atoms_e": 0.07}, {"what": "the reactants' complex", "enthalpy_over_the_free_reactants_at_298_K_kJ_mol": {"ωB97M-V": -75.4, "PW6B95-D3(BJ)": -77.4, "PBE0-D3(BJ)": -74.5, "r²SCAN-D4": -75.2, "range": "2.9 kJ/mol, 4% of their mean size", "signs": "agree"}, "entropy_at_298_K_J_mol_K": -196.2, "parting": ["Al–C 1.97 Å, order 1.01", "Si–O 1.67 Å, order 1.08"], "forming": ["Al–O 2.02 Å, order 0.40", "Si–C 3.54 Å, order 0.04"], "charge_on_the_first_reactants_atoms_e": -0.24}]}], "rates": {"°C": [100, 200, 300, 400], "log10_rate_constant_cm3_per_molecule_and_s": {"ωB97M-V": [-19.9, -19.2, -18.7, -18.3], "PW6B95-D3(BJ)": [-19.2, -18.6, -18.2, -17.9], "PBE0-D3(BJ)": [-19.5, -18.9, -18.4, -18.1], "r²SCAN-D4": [-19.5, -18.9, -18.4, -18.1], "range": [0.7, 0.6, 0.5, 0.4]}, "ωB97M-V_log10_chance_per_collision": [-10.3, -9.7, -9.2, -8.9], "ωB97M-V_limited_at_300_°C_by": "a saddle", "ωB97M-V_tunnelling_factor_at_the_highest_saddle": [1.0, 1.0, 1.0, 1.0]}, "run_times": ["search over shapes, conformers and spins, with the learned potential OrbMol-v2, 4 runs (11 to 20 atoms): 26 to 109 s each on 4 vCPUs (AMD EPYC).", "ωB97X-D3(BJ) relaxations and vibrations, and single points in four functionals, in PySCF, 2 runs (11 to 13 atoms): 248 to 320 s each on 4 vCPUs (AMD EPYC).", "ωB97X-D3(BJ) relaxations and vibrations, and single points in four functionals, in PySCF, 2 runs (18 to 20 atoms): 697 to 841 s each on 16 vCPUs (AMD EPYC).", "search for a reaction's path, with the learned potential OrbMol-v2, 2 runs (31 atoms): 1,269 to 1,534 s each on 16 vCPUs (Intel Xeon).", "ωB97X-D3(BJ) saddle search and vibrations, and single points in four functionals, in PySCF (31 atoms): 4,422 s on 32 vCPUs (AMD EPYC).", "ωB97X-D3(BJ) relaxation of a complex, its vibrations, and single points in four functionals, in PySCF, 2 runs (31 atoms): 2,547 to 3,110 s each on 32 vCPUs (AMD EPYC).", "CCSD(T) in a triple-zeta basis, and MP2 in that and a quadruple-zeta one, in PySCF, 2 runs (11 to 13 atoms): 382 to 398 s each on 8 vCPUs (AMD EPYC).", "CCSD(T) in a triple-zeta basis, and MP2 in that and a quadruple-zeta one, in PySCF, 2 runs (18 to 20 atoms): 2,773 to 6,911 s each on 32 vCPUs (AMD EPYC, Intel Xeon)."]}